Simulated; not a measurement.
{"series": "Wet etching by HF with H₃PO₄, with 3 further water molecules: Si–OSiH₃, with OH or OSiH₃ on the centre", "what_changes": "the number of OSiH₃ groups on the centre", "about": "These values are gathered from the members' own records, and the series may have further members that aren't given here. A pair of members is compared in the methods that have both. The methods disagree on it if two put it in opposite orders, each by more than any stated margin, and it's otherwise too close to tell if one is within that margin. Signs are counted likewise. A percentage is null where the mean size is within the margin. Agreement between methods doesn't show that they're right.", "quantities": [{"quantity": "the free-energy barrier at 25 °C, in kJ/mol, as the largest rise from the separate reactants, their complex or an intermediate", "methods_and_checks": ["Each cluster is a free molecule, whose name gives the bond that breaks after a dash, or as atoms 1 and 2 of its SMILES, and one step's rate isn't a film's etch rate. The functionals' values are def2-TZVPD single points by PySCF 2.15.1, in SMD water unless another continuum is named, on B3LYP-D4's structures, which a learned potential proposed, and with B3LYP-D4's vibrations. Any CCSD(T) is Psi4 1.11's DLPNO, with MP2's correction to the basis limit and ωB97M-V's solvation. The separate reactants are the cluster alone, and the etchant with its waters, each at 1 mol/L but for water, which is pure. Every method's barrier is along the path whose top is the lowest found by ωB97M-V, though it may start from a minimum beside that path, and every method's highest free energy is on that same path, which needn't be the lowest by the other methods. These calculations missed their check against measurements. ωB97M-V's barriers are 13 kJ/mol (17%) off on average for molecules in water, and order 49 of 53 clearly different pairs rightly, but its differences are about as far off as the measured ones are large. Against films' etch rates it's 27 kJ/mol (30%) off for Si, Ge and their compounds, and 44 (54%) too low for metals' oxides. It orders only 24 of 35 clear pairs of films rightly, and wrongly makes nitride faster than silica in dilute HF, and Ge slower than Si in H₂O₂.", "The etchant's parts start together, and the cost of bringing them together from a dilute bath is left out."], "members": [{"member": "Si(OH)₃–OSiH₃", "note": "Associative. Its zero leaves out the coming together of HF and H₃PO₄ from a dilute bath, whose free energy is +3 kJ/mol by ωB97M-V at 1 mol/L, from three waters round each.", "ωB97M-V": 52.0, "PBE0-D3(BJ)": 49.8, "r²SCAN-D4": 43.0, "LC-ωPBE-D3(BJ)": 52.8, "ωB97M-V in C-PCM": 58.6}, {"member": "Si(OSiH₃)(OH)₂–OSiH₃", "note": "Associative. Its zero leaves out the coming together of HF and H₃PO₄ from a dilute bath, whose free energy is +3 kJ/mol by ωB97M-V at 1 mol/L, from three waters round each.", "ωB97M-V": 60.5, "PBE0-D3(BJ)": 64.3, "r²SCAN-D4": 53.4, "LC-ωPBE-D3(BJ)": 63.0, "ωB97M-V in C-PCM": 67.4}, {"member": "Si(OSiH₃)₃–OSiH₃", "note": "Associative. Its zero leaves out the coming together of HF and H₃PO₄ from a dilute bath, whose free energy is +3 kJ/mol by ωB97M-V at 1 mol/L, from three waters round each.", "ωB97M-V": 70.3, "PBE0-D3(BJ)": 75.6, "r²SCAN-D4": 64.5, "LC-ωPBE-D3(BJ)": 70.6, "ωB97M-V in C-PCM": 83.2}], "agreement": {"margin": 4.0, "all methods": {"on_each_member's_sign": {"agree": 3, "disagree": 0}, "on_each_pair's_order": {"agree": 3, "disagree": 0}}, "PBE0-D3(BJ) against ωB97M-V": {"on_each_member's_sign": {"agree": 3, "disagree": 0}, "on_each_pair's_order": {"agree": 3, "disagree": 0}, "mean_difference": 2.3, "mean_absolute_difference_as_percent_of_the_mean_size": 6.2, "mean_absolute_difference_in_changes_between_members_as_percent_of_their_mean_size": 41.0}, "r²SCAN-D4 against ωB97M-V": {"on_each_member's_sign": {"agree": 3, "disagree": 0}, "on_each_pair's_order": {"agree": 3, "disagree": 0}, "mean_difference": -7.3, "mean_absolute_difference_as_percent_of_the_mean_size": 12.0, "mean_absolute_difference_in_changes_between_members_as_percent_of_their_mean_size": 17.5}, "LC-ωPBE-D3(BJ) against ωB97M-V": {"on_each_member's_sign": {"agree": 3, "disagree": 0}, "on_each_pair's_order": {"agree": 3, "disagree": 0}, "mean_difference": 1.2, "mean_absolute_difference_as_percent_of_the_mean_size": 2.0, "mean_absolute_difference_in_changes_between_members_as_percent_of_their_mean_size": 12.0}, "ωB97M-V in C-PCM against ωB97M-V": {"on_each_member's_sign": {"agree": 3, "disagree": 0}, "on_each_pair's_order": {"agree": 3, "disagree": 0}, "mean_difference": 8.8, "mean_absolute_difference_as_percent_of_the_mean_size": 14.4, "mean_absolute_difference_in_changes_between_members_as_percent_of_their_mean_size": 34.4}}}, {"quantity": "the path's highest free energy above the separate reactants at 25 °C, in kJ/mol", "methods_and_checks": ["Each cluster is a free molecule, whose name gives the bond that breaks after a dash, or as atoms 1 and 2 of its SMILES, and one step's rate isn't a film's etch rate. The functionals' values are def2-TZVPD single points by PySCF 2.15.1, in SMD water unless another continuum is named, on B3LYP-D4's structures, which a learned potential proposed, and with B3LYP-D4's vibrations. Any CCSD(T) is Psi4 1.11's DLPNO, with MP2's correction to the basis limit and ωB97M-V's solvation. The separate reactants are the cluster alone, and the etchant with its waters, each at 1 mol/L but for water, which is pure. Every method's barrier is along the path whose top is the lowest found by ωB97M-V, though it may start from a minimum beside that path, and every method's highest free energy is on that same path, which needn't be the lowest by the other methods. These calculations missed their check against measurements. ωB97M-V's barriers are 13 kJ/mol (17%) off on average for molecules in water, and order 49 of 53 clearly different pairs rightly, but its differences are about as far off as the measured ones are large. Against films' etch rates it's 27 kJ/mol (30%) off for Si, Ge and their compounds, and 44 (54%) too low for metals' oxides. It orders only 24 of 35 clear pairs of films rightly, and wrongly makes nitride faster than silica in dilute HF, and Ge slower than Si in H₂O₂.", "The etchant's parts start together, and the cost of bringing them together from a dilute bath is left out."], "members": [{"member": "Si(OH)₃–OSiH₃", "ωB97M-V": 52.0, "PBE0-D3(BJ)": 49.8, "r²SCAN-D4": 43.0, "LC-ωPBE-D3(BJ)": 52.8, "ωB97M-V in C-PCM": 58.6}, {"member": "Si(OSiH₃)(OH)₂–OSiH₃", "ωB97M-V": 60.5, "PBE0-D3(BJ)": 64.3, "r²SCAN-D4": 53.4, "LC-ωPBE-D3(BJ)": 63.0, "ωB97M-V in C-PCM": 67.4}, {"member": "Si(OSiH₃)₃–OSiH₃", "ωB97M-V": 70.3, "PBE0-D3(BJ)": 75.6, "r²SCAN-D4": 64.5, "LC-ωPBE-D3(BJ)": 70.6, "ωB97M-V in C-PCM": 83.2}], "agreement": {"margin": 4.0, "all methods": {"on_each_member's_sign": {"agree": 3, "disagree": 0}, "on_each_pair's_order": {"agree": 3, "disagree": 0}}, "PBE0-D3(BJ) against ωB97M-V": {"on_each_member's_sign": {"agree": 3, "disagree": 0}, "on_each_pair's_order": {"agree": 3, "disagree": 0}, "mean_difference": 2.3, "mean_absolute_difference_as_percent_of_the_mean_size": 6.2, "mean_absolute_difference_in_changes_between_members_as_percent_of_their_mean_size": 41.0}, "r²SCAN-D4 against ωB97M-V": {"on_each_member's_sign": {"agree": 3, "disagree": 0}, "on_each_pair's_order": {"agree": 3, "disagree": 0}, "mean_difference": -7.3, "mean_absolute_difference_as_percent_of_the_mean_size": 12.0, "mean_absolute_difference_in_changes_between_members_as_percent_of_their_mean_size": 17.5}, "LC-ωPBE-D3(BJ) against ωB97M-V": {"on_each_member's_sign": {"agree": 3, "disagree": 0}, "on_each_pair's_order": {"agree": 3, "disagree": 0}, "mean_difference": 1.2, "mean_absolute_difference_as_percent_of_the_mean_size": 2.0, "mean_absolute_difference_in_changes_between_members_as_percent_of_their_mean_size": 12.0}, "ωB97M-V in C-PCM against ωB97M-V": {"on_each_member's_sign": {"agree": 3, "disagree": 0}, "on_each_pair's_order": {"agree": 3, "disagree": 0}, "mean_difference": 8.8, "mean_absolute_difference_as_percent_of_the_mean_size": 14.4, "mean_absolute_difference_in_changes_between_members_as_percent_of_their_mean_size": 34.4}}}]}